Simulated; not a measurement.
{"formula": "AgB4O6F", "space_group": "C2", "property": "Bader charges", "method": {"name": "r²SCAN, with Bader's analysis of the density", "program": "our DFT code", "known_error": "In our tests on over 100 crystals, our DFT code's and VASP's mean charges of an element differed by 0.01 e in the median, and by about 0.3 e at most, in perchlorates, where our DFT code's match a calculation with all the electrons."}, "notes": ["A Bader charge is not an oxidation state: in a salt it's usually smaller, and in an alloy it also counts how the atoms share the space.", "Our own script averages the atoms' charges, and gives any maximum of the density on a bond between two like atoms of a non-metal or metalloid to those atoms.", "The remaining notes are on the crystal's structure and ground state.", "r²SCAN puts Cu's and Ag's filled d levels too high, so such a compound's gap is typically 0.8 to 1.5 eV too narrow, and can close."], "structure": {"cell": {"a": 11.402, "b": 6.558, "c": 7.847, "beta": 109.31}, "sites": [["Ag", "4c", 0.1473, 0, 0.2229], ["B", "4c", 0.0604, 0.3124, 0.8246], ["B", "4c", 0.0968, 0.6654, 0.7868], ["B", "4c", 0.12, 0.5416, 0.2919], ["B", "4c", 0.1935, 0.0142, 0.8103], ["O", "4c", 0.0259, 0.7049, 0.2621], ["O", "4c", 0.0622, 0.3484, 0.2103], ["O", "4c", 0.0995, 0.1132, 0.8526], ["O", "4c", 0.1419, 0.468, 0.8283], ["O", "4c", 0.1873, 0.8058, 0.7982], ["O", "4c", 0.2127, 0.617, 0.2182], ["F", "4c", 0.1742, 0.5094, 0.4796]], "relaxed_in": "r²SCAN", "starting_structure": "a guess, made by putting other elements into another crystal's structure, and relaxing or resizing it with learned potentials"}, "values": {"mean_charges_e": {"Ag": 0.79, "B": 2.44, "O": -1.62, "F": -0.86}, "mean_basin_volumes_Å3": {"Ag": 20.6, "B": 1.4, "O": 15.0, "F": 16.2}}, "ground_state": {"method": "r²SCAN", "program": "our DFT code", "energy_above_hull_meV_per_atom": 1, "magnetic_order": "none"}, "notes_on_the_results": {"notes": ["The basins leave out 4% of the cell, where the density is under 0.001 electrons per bohr³."]}, "run_times": {"this_property": ["Our DFT code, r²SCAN single point with Bader charges (24 atoms, 144 k-points): 21 s on 16 vCPUs (AMD EPYC)."]}}